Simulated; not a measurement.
{"material": "epitaxial BaTiO₃ on Si(001), with 4 added O atoms", "what": "A dielectric film's permittivity, and the inverse capacitance of its ideal interface, calculated in r²SCAN+rVV10", "check_against_measurements": "Neither the interface capacitance nor the permittivity was checked against measurements on such a channel. On six capacitors the same method's interface capacitance failed its check, doing worse than guessing. So it is only this model interface's, and shouldn't be taken for a real device's.", "starting_cell": "A slab has 20 Å of the channel, at r²SCAN's lattice from VASP, under 16 Å of the insulator, in a cell of 59 Å² with vacuum on both sides. Hydrogen closes the channel's back, and one of its deep planes is held. The film's crystal is of the Pm-3m type, strained in the plane by -3.8%. The channel's top atoms form rows of dimers, with half a layer of Ba in their troughs, and the film begins and ends with a plane of its alkaline-earth oxide. The interface has no added oxygen, or one O on each atom of a dimer (four a cell), or one within each dimer too (six). Each was started at three shifts. r²SCAN in our DFT code (PAW, 500 eV) relaxed 9 slabs, to 0.04 eV/Å. The lowest sound one with each amount of oxygen is kept. The runs that made it aren't among those below.", "relaxation": "r²SCAN+rVV10 in our DFT code relaxed that cell again, to 0.01 eV/Å, on r²SCAN's lattice, at which it leaves the channel in slight tension (about 0.6% in Ge), with no spin and with only its lowest 3 Å held. No atom moved more than 0.40 Å. It wasn't searched for unstable modes.", "warnings": ["The channel is only about 2 to 3 nm thick, so it is a quantum well and not a wafer's inversion layer. The inverse capacitance includes the carriers' depth in it, and so depends on its thickness, on their sign and density, and on whether the interface holds them. In many such cells they spread through the whole well.", "The k-mesh is too coarse to resolve the subbands away from Γ, or any other valleys, and there is no spin–orbit coupling. Neither effect was tested."], "definitions": "The permittivity is along the film's normal. For a film of thickness t, 1/C per area is t/(ε ε₀) plus this one interface's inverse capacitance, and a capacitor's other interface adds its own. t counts from an arbitrary plane between the two sides, at the height 28.44 Å in the structure below, and each Å by which that plane is moved into the film adds 11.29/ε m²/F. A negative value only means that the film acts thinner than t. The added oxide thickness is the same quantity in Å of SiO₂. The channel's quantum capacitance is left out, and is a further term in series, which can be far larger.", "with_relaxed_ions": {"method": "r²SCAN+rVV10, on 4×4 k-points with 0.026 eV of Fermi–Dirac smearing. A charged sheet over the film draws in 3×10¹² electrons per cm², and the values come from a straight line through the potential's change in the film. The ions relax in its field, at 0 K, with the film free along its normal and in shear but clamped in its plane. Constant forces cancel those that the first relaxation left.", "program": "Our DFT code (PAW, 500 eV)", "known_error": "The inverse capacitance depends on the model by several m²/F. Two of CaF₂ on Si(111), with 20 and 30 Å of Si, differ by 3.2. Four of SiO₂ on Si(001), with different bonding, were nearly 5 apart in a trial, which missed our bar of 2.9. The permittivity's error is unknown here. In thicker, unstrained crystalline films on metals it was a median of 4% from measurements, but four of five above 30 were 18 to 110% too high.", "warnings": ["Some of these results are doubtful; see the notes after them."], "why_null": "The film is too thin or uneven for one permittivity, which varies by 61% in its middle. The inverse capacitance's own estimated error is 1.9 m²/F.", "errors_from_the_lines_bend_and_any_leak_alone": {"permittivity": 20.0, "inverse_capacitance_m2_per_F": 2.0}, "static_permittivity": null, "inverse_interface_capacitance_m2_per_F": null, "added_oxide_thickness_A": null, "notes_on_the_results": {"warnings": ["The gate stack's results may be inaccurate because the permittivity varies by 61.0% near the middle of the film. Use a thicker film of one material.", "So high a permittivity rests on a soft mode, and is very sensitive to the lattice and the temperature."]}}, "with_frozen_ions": {"method": "r²SCAN+rVV10, on 4×4 k-points with 0.026 eV of Fermi–Dirac smearing. A charged sheet over the film draws in 3×10¹² electrons per cm², and the values come from a straight line through the potential's change in the film. The ions are frozen.", "program": "Our DFT code (PAW, 500 eV)", "known_error": "The inverse capacitance depends on the model by several m²/F. Two of CaF₂ on Si(111), with 20 and 30 Å of Si, differ by 3.2. Four of SiO₂ on Si(001), with different bonding, were nearly 5 apart in a trial, which missed our bar of 2.9. The permittivity's error is unknown here. In thicker, unstrained crystalline films on metals it was 5% too high on average.", "warnings": ["Some of these results are doubtful; see the notes after them."], "errors_from_the_lines_bend_and_any_leak_alone": {"permittivity": 0.1, "inverse_capacitance_m2_per_F": 0.4}, "electronic_permittivity": 4.96, "inverse_interface_capacitance_m2_per_F": 10.9, "added_oxide_thickness_A": 3.8, "notes_on_the_results": {"warnings": ["The gate stack's results may be inaccurate because the permittivity varies by 2.0% near the middle of the film. Use a thicker film of one material."]}}, "structure": {"about": "As relaxed above.", "cell_in_the_plane_A": [[7.693, 0.0], [0.0, 7.693]], "symbols": "Si Si Si Si Si Si Si Si Si Si Si Si Si Si Si Si Si Si Si Si Si Si Si Si Si Si Si Si Si Si Si Si Si Si Si Si Si Si Si Si Si Si Si Si Si Si Si Si Si Si Si Si Si Si Si Si Si Si Si Si Si Si Si Si H H H H H H H H O O O O Ba Ba O O O Ba O Ba Ba Ba Ti Ti O O Ti O Ti O O O O O O O O Ba O Ba Ba Ba Ti Ti O O Ti O Ti O O O O O O O O Ba O Ba Ba Ba Ti Ti O O Ti O Ti O O O O O O O O Ba O Ba Ba Ba", "positions_A": "0.69 3.85 27.72; 0.69 0.00 27.72; 3.15 0.00 27.72; 3.15 3.85 27.72; 0.13 5.77 26.41; 0.13 1.93 26.41; 3.72 5.77 26.41; 3.72 1.93 26.41; 1.92 5.77 24.91; 1.92 1.93 24.91; 5.77 5.77 25.18; 5.77 1.93 25.18; 1.92 3.85 23.59; 1.92 0.00 23.59; 5.77 0.00 23.79; 5.77 3.85 23.79; -0.05 3.85 22.33; -0.05 0.00 22.33; 3.90 0.00 22.33; 3.90 3.85 22.33; -0.03 5.77 20.97; -0.03 1.92 20.97; 3.88 5.77 20.97; 3.88 1.92 20.97; 1.92 5.77 19.65; 1.92 1.92 19.65; 5.77 5.77 19.59; 5.77 1.92 19.59; 1.92 3.85 18.28; 1.92 0.00 18.28; 5.77 0.00 18.24; 5.77 3.85 18.24; 0.01 3.85 16.90; 0.01 0.00 16.90; 3.84 0.00 16.90; 3.84 3.85 16.90; 0.01 5.77 15.54; 0.01 1.92 15.54; 3.84 5.77 15.54; 3.84 1.92 15.54; 1.92 5.77 14.18; 1.92 1.92 14.18; 5.77 5.77 14.19; 5.77 1.92 14.19; 1.92 3.85 12.82; 1.92 0.00 12.82; 5.77 0.00 12.83; 5.77 3.85 12.83; 0.00 3.85 11.47; 0.00 0.00 11.47; 3.85 0.00 11.47; 3.85 3.85 11.47; 0.00 5.77 10.11; 0.00 1.92 10.11; 3.85 5.77 10.11; 3.85 1.92 10.11; 1.92 5.77 8.76; 1.92 1.92 8.76; 5.77 5.77 8.75; 5.77 1.92 8.75; 1.92 3.85 7.41; 1.92 0.00 7.41; 5.77 0.00 7.41; 5.77 3.85 7.41; 0.80 3.85 6.50; 3.05 3.85 6.50; 0.80 0.00 6.50; 3.05 0.00 6.50; 4.64 0.00 6.50; 6.90 0.00 6.50; 4.64 3.85 6.50; 6.90 3.85 6.50; -0.07 3.85 29.17; -0.07 0.00 29.17; 3.92 0.00 29.17; 3.92 3.85 29.17; 5.77 5.77 29.16; 5.77 1.93 29.16; 1.92 1.93 44.46; 1.92 5.77 44.46; 5.77 1.93 44.43; 0.08 7.70 44.43; 5.77 5.77 44.43; 0.08 3.85 44.43; 3.77 7.70 44.43; 3.77 3.85 44.43; 1.92 1.93 42.36; 1.92 5.77 42.36; 1.92 7.70 42.47; 1.92 3.85 42.47; 5.77 1.93 42.58; -0.02 1.93 42.44; 5.77 5.78 42.58; -0.02 5.78 42.44; 5.77 7.70 42.41; 5.77 3.85 42.41; 3.86 1.93 42.44; 3.86 5.77 42.44; 1.92 1.93 40.46; 1.92 5.77 40.46; 5.77 1.93 40.20; 0.02 7.70 40.31; 5.77 5.77 40.20; 0.02 3.85 40.31; 3.83 7.70 40.31; 3.82 3.85 40.31; 1.92 1.93 38.09; 1.92 5.77 38.09; 1.92 7.70 38.29; 1.92 3.85 38.29; 5.77 1.93 38.37; 0.00 1.93 38.22; 5.77 5.78 38.37; 0.00 5.77 38.22; 5.77 7.70 38.15; 5.77 3.85 38.15; 3.85 1.93 38.22; 3.85 5.77 38.22; 1.92 1.93 36.25; 1.92 5.77 36.25; 5.77 1.93 35.94; -0.01 7.70 36.11; 5.77 5.77 35.94; -0.01 3.85 36.11; 3.86 7.70 36.11; 3.86 3.85 36.11; 1.92 1.93 33.88; 1.92 5.77 33.88; 1.92 7.70 34.09; 1.92 3.85 34.09; 5.77 1.93 34.08; 0.00 1.93 33.99; 5.77 5.77 34.08; 0.00 5.77 33.99; 5.77 7.70 33.88; 5.77 3.85 33.88; 3.85 1.93 33.99; 3.85 5.77 33.99; 1.92 1.93 32.07; 1.92 5.77 32.07; 5.77 1.93 31.66; 0.00 7.70 31.94; 5.77 5.77 31.66; 0.00 3.85 31.94; 3.85 7.70 31.94; 3.85 3.85 31.94"}, "run_times": ["r²SCAN+rVV10 relaxation of the stack in our DFT code (146 atoms): 629 s on 16 vCPUs (AMD EPYC).", "r²SCAN+rVV10 gating of the stack with frozen ions in our DFT code (146 atoms): 459 s on 32 vCPUs (AMD EPYC).", "r²SCAN+rVV10 gating of the stack with relaxed ions in our DFT code (146 atoms): 1,586 s on 60 vCPUs (Intel Xeon)."]}